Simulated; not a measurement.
{"formula": "Na2RhH2F8", "space_group": "C2/m", "property": "orbital make-up of the electronic states", "method": {"name": "r²SCAN, with Löwdin's projections of the states", "program": "our DFT code", "known_error": "In our tests on 61 crystals, our DFT code and VASP agreed within 0.05 eV on a centre and 1 point on a share nine times in ten, but another choice of orbitals often changes a share by 10 to 60% of itself, and typically moves a centre by 0.1 eV, or by 0.3 for an early metal's d and 0.7 for a metal's p."}, "notes": ["Our DFT code projects the states on free atoms' orbitals, made orthogonal by Löwdin's method, and our own script averages over energy, so counts and shares are approximate.", "A shell's centre is the mean energy of the middle 80% of its filled states, over all its element's atoms, and its marks are the means around their 10% and 90% points. Its count includes its share of the bonds, so a formally empty shell has one too.", "What a shell has below the lowest energy that is counted, as in the 2s bands of N, O and F, is left out, so its count can be short.", "Energies are from the valence-band top, and states are counted down to −12 eV. A shell may have gaps between its marks, so its centre is a mean and needn't be a level. Weight in a distant band can pull a mark far out, and the centre too.", "The shares of the highest filled and the lowest empty state are means over any states that are degenerate with them. Those within 0.3 eV can differ, since a flatter band nearby can outweigh that state.", "The rest of the states lies in shells that aren't named, such as most elements' outer s, or in no orbital, as between the atoms. Most metals' empty p shells aren't projected on, so their neighbours' counts and shares take in part of that weight.", "The remaining notes are on the crystal's structure and ground state.", "r²SCAN can choose the wrong magnetic order, or give one to a crystal that really has none."], "caution": "The crystal's structure or ground state is in some doubt; see the notes after the results.", "structure": {"cell": {"a": 7.382, "b": 7.987, "c": 5.441, "beta": 114.49}, "sites": [["Na", "4g", 0, 0.2633, 0], ["Rh", "2c", 0, 0, 0.5], ["H", "4i", 0.351, 0, 0.2787], ["F", "4i", 0.1438, 0, 0.2669], ["F", "4i", 0.4645, 0, 0.2341], ["F", "8j", 0.1642, 0.1681, 0.7329]], "relaxed_in": "r²SCAN", "starting_structure": "a guess, made by putting other elements into another crystal's structure, and relaxing or resizing it with learned potentials"}, "values": {"filled_shells": {"Rh 4d": {"electrons_per_atom": 6.6, "centre_eV": -3.18, "lower_mark_eV": -6.2, "upper_mark_eV": -0.1}, "H 1s": {"electrons_per_atom": 0.3, "centre_eV": -7.27, "lower_mark_eV": -7.5, "upper_mark_eV": -6.2}, "F 2p": {"electrons_per_atom": 5.6, "centre_eV": -3.63, "lower_mark_eV": -6.2, "upper_mark_eV": -2.3}}, "shares_within_0.3_eV_of_the_valence_band_top_percent": {"Rh 4d": 63, "F 2p": 35, "the rest": 2}, "shares_within_0.3_eV_of_the_conduction_band_bottom_percent": {"Rh 4d": 66, "F 2p": 32, "the rest": 1}, "shares_of_the_highest_filled_state_percent": {"Rh 4d": 61, "F 2p": 38, "the rest": 1}, "shares_of_the_lowest_empty_state_percent": {"Rh 4d": 67, "F 2p": 31, "the rest": 2}, "other_spins_edge_below_the_valence_band_top_eV": 0.29, "other_spins_edge_above_the_conduction_band_bottom_eV": 1.93, "top_and_bottom_have_opposite_spins": false}, "ground_state": {"method": "r²SCAN", "program": "our DFT code", "energy_above_hull_meV_per_atom": 0, "magnetic_order": "ferromagnetic", "kind_of_order_is_decided_in_this_method": false}, "notes_on_the_results": {"notes": ["The remaining notes are on the crystal's structure and ground state.", "The magnetic order is undecided, since the lowest states are too close to rank with confidence.", "The gap depends on the order: in r²SCAN and on the same k-points, another state, with opposed spins and no net moment, has a gap that is 0.07 eV wider.", "Without a U, the gap in r²SCAN of a compound with moments on an open d shell can be several times too narrow.", "The ground state leaves out spin–orbit coupling, which is strong on Rh, and can change or remove the moments, and with them the order and any gap."]}, "run_times": {"this_property": ["Our DFT code, r²SCAN single point with density of states (13 atoms, 6×6×6 k-mesh, 11×11×11 k-mesh for the density of states, spin-polarised): 48 s on 16 vCPUs (Intel Xeon)."]}}